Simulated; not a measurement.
{"material": "amorphous Al₅₇Si₃₅Ti₈ oxide", "family": "silicate, aluminate and oxynitride glasses", "design": {"Al": 57, "Mg": 0, "Sr": 0, "La": 0, "Y": 0, "Sc": 0, "Ta": 0, "Ti": 8, "nitrogen": 0}, "nominal_atomic_percent": {"Al": 20.99, "Si": 12.89, "Ti": 2.95, "O": 63.17}, "method": "One small cell of this glass, which a learned potential quenched from the melt. r²SCAN in the DFT code relaxed the atoms without spin, in a cell whose volume the potential had set, and HSE06 was run on the result. A gap lies between a cell's highest filled and lowest empty levels at Γ, so tail and defect states count. The formation energy is from the elements' crystals and O₂ and N₂ molecules, with no correction. The quench is many orders of magnitude faster than any real melt's, and the glass has no hydrogen or pores, so a deposited film may be denser or lighter. This composition may crystallise or unmix when it is really melted.", "check_against_measurements": "None of these values has been checked against measurements.", "atoms_in_the_cell": {"Al": 16, "O": 50, "Si": 10, "Ti": 3}, "shows_crystalline_order": false, "formation_energy_ev_per_atom": -3.038, "r2scan_gap_ev": 3.834, "hse06_gap_ev": 5.229, "relaxation": {"converged": true, "steps": 9, "energy_change_ev": -0.106, "largest_force_left_ev_per_angstrom": 0.027}, "structure_from_the_learned_potential": {"cubic_cell_side_angstrom": 10.116, "positions_angstrom": {"Al": [[3.608, 9.403, 8.433], [4.799, 4.918, 2.49], [6.177, 2.612, 1.004], [8.459, 6.172, 2.865], [3.863, 7.601, 3.92], [3.697, 7.484, 0.898], [2.568, 2.494, 3.608], [0.218, 5.867, 7.93], [5.493, 7.461, 6.192], [7.244, 5.221, 7.769], [0.607, 3.533, 10.082], [2.695, 7.583, 6.629], [4.036, 0.113, 1.563], [8.064, 9.571, 7.241], [0.294, 8.667, 8.242], [9.489, 8.952, 2.578]], "O": [[4.31, 8.149, 7.339], [7.4, 1.714, 0.181], [9.785, 2.624, 1.2], [3.924, 6.478, 5.459], [8.755, 6.03, 7.066], [2.758, 1.381, 2.027], [4.631, 1.824, 0.59], [3.767, 9.199, 0.108], [6.577, 0.52, 4.402], [0.963, 3.075, 3.453], [3.927, 0.794, 7.621], [3.541, 3.296, 4.865], [1.97, 8.903, 7.902], [6.209, 2.533, 2.728], [2.582, 8.418, 5.05], [7.873, 8.8, 3.151], [1.495, 6.426, 6.991], [0.153, 1.936, 8.997], [4.534, 3.537, 7.079], [7.182, 8.153, 6.518], [9.288, 2.421, 6.508], [8.618, 6.775, 4.531], [9.064, 9.748, 8.688], [3.512, 3.692, 2.283], [9.532, 8.501, 6.604], [8.659, 1.946, 3.49], [0.016, 7.17, 9.219], [3.184, 9.076, 2.844], [1.755, 2.482, 6.926], [5.568, 4.893, 4.031], [0.605, 9.469, 3.657], [7.346, 3.524, 7.824], [2.314, 3.162, 10.044], [7.33, 5.823, 9.362], [0.261, 4.184, 8.312], [9.718, 7.231, 1.933], [7.036, 6.38, 1.869], [7.248, 0.914, 7.073], [9.605, 9.896, 1.141], [4.011, 6.557, 2.493], [2.014, 7.225, 0.729], [5.491, 8.234, 4.441], [6.94, 2.875, 5.314], [5.03, 6.743, 0.094], [2.625, 0.96, 4.62], [5.573, 9.681, 2.167], [8.906, 4.513, 2.916], [0.381, 5.123, 0.6], [5.74, 4.396, 0.963], [6.066, 5.819, 6.619]], "Si": [[6.403, 9.304, 3.478], [9.626, 3.097, 2.802], [7.643, 2.42, 6.728], [8.552, 7.284, 6.008], [3.274, 2.628, 1.052], [7.094, 1.998, 3.937], [0.328, 2.706, 7.568], [2.13, 9.641, 4.038], [0.533, 6.69, 0.66], [6.347, 5.922, 0.49]], "Ti": [[3.481, 2.151, 6.532], [4.734, 4.676, 5.586], [9.041, 1.031, 0.058]]}}, "structure_relaxed_by_dft": {"cubic_cell_side_angstrom": 10.116, "positions_angstrom": {"Al": [[3.605, 9.411, 8.433], [4.768, 4.913, 2.504], [6.181, 2.618, 1.026], [8.439, 6.165, 2.857], [3.846, 7.621, 3.929], [3.688, 7.505, 0.921], [2.55, 2.512, 3.614], [0.214, 5.851, 7.92], [5.483, 7.454, 6.201], [7.215, 5.203, 7.766], [0.645, 3.532, 10.077], [2.682, 7.59, 6.627], [4.049, 0.127, 1.559], [8.085, 9.571, 7.229], [0.291, 8.652, 8.237], [9.48, 8.967, 2.572]], "O": [[4.297, 8.133, 7.351], [7.423, 1.716, 0.229], [9.809, 2.629, 1.181], [3.898, 6.494, 5.454], [8.738, 6.01, 7.074], [2.756, 1.383, 2.019], [4.64, 1.831, 0.594], [3.772, 9.209, 0.109], [6.574, 0.534, 4.396], [0.943, 3.081, 3.46], [3.938, 0.778, 7.602], [3.475, 3.363, 4.878], [1.967, 8.896, 7.908], [6.184, 2.536, 2.749], [2.563, 8.441, 5.051], [7.877, 8.797, 3.182], [1.483, 6.42, 6.977], [0.228, 1.912, 9.006], [4.603, 3.457, 7.03], [7.179, 8.145, 6.528], [9.327, 2.359, 6.525], [8.594, 6.729, 4.544], [9.079, 9.748, 8.674], [3.491, 3.691, 2.29], [9.526, 8.48, 6.594], [8.656, 1.919, 3.417], [0.02, 7.149, 9.212], [3.189, 9.071, 2.838], [1.794, 2.533, 6.94], [5.537, 4.878, 4.049], [0.61, 9.505, 3.637], [7.391, 3.508, 7.821], [2.355, 3.183, 10.04], [7.31, 5.791, 9.371], [0.254, 4.171, 8.324], [9.705, 7.233, 1.93], [7.011, 6.405, 1.871], [7.242, 0.906, 7.074], [9.594, 9.926, 1.144], [3.998, 6.566, 2.505], [1.994, 7.296, 0.748], [5.484, 8.243, 4.452], [7.035, 2.871, 5.296], [5.003, 6.75, 0.086], [2.651, 0.97, 4.615], [5.58, 9.672, 2.163], [8.864, 4.497, 2.865], [0.445, 5.125, 0.619], [5.721, 4.41, 0.981], [6.018, 5.809, 6.646]], "Si": [[6.4, 9.314, 3.49], [9.62, 3.091, 2.781], [7.682, 2.407, 6.716], [8.543, 7.262, 6.012], [3.28, 2.628, 1.055], [7.114, 1.996, 3.921], [0.362, 2.69, 7.58], [2.136, 9.658, 4.024], [0.54, 6.693, 0.666], [6.327, 5.932, 0.492]], "Ti": [[3.503, 2.139, 6.522], [4.664, 4.683, 5.568], [9.056, 1.057, 0.062]]}}, "run_times": ["a learned potential's quench at 7 K/ps in LAMMPS, 4 melts to a run, 4 runs (399 to 402 atoms): 3,644 to 6,114 s each on 4 vCPUs (AMD EPYC).", "a learned potential's quench of 6 small cells in LAMMPS (79 atoms): 230 s on 4 vCPUs (AMD EPYC).", "r²SCAN relaxation, 6 runs (76 to 84 atoms): 15 to 84 s each on 16 vCPUs (AMD EPYC, Intel Xeon).", "r²SCAN single point, 6 runs (76 to 84 atoms): 7 to 9 s each on 16 vCPUs (AMD EPYC, Intel Xeon).", "HSE06 single point, 6 runs (76 to 84 atoms): 18 to 36 s each on 16 vCPUs (Intel Xeon)."]}